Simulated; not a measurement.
{"material": "P-4m2 InGaAs₂(100) [zincblende (110)] on P-3m1 CaMg₂Sb₂(0001)", "family": "junctions of semiconductors and insulators", "design": {"substrate": "CaMg2Sb2", "film": "InGaAs2", "fit": 1}, "method": "One abrupt interface between two stoichiometric slabs in vacuum, at 0 K, with the film strained to the substrate. Indices are on the axes of each space group's standard setting. Each crystal was relaxed beforehand in r²SCAN+rVV10 in VASP. The learned potential PET-MAD ranked its faces and endings, and with D3 chose the arrangement, and but for magnetic metals and some other magnets set the film's thinning and inner displacements and each slab's far face, which DFT holds as they are. r²SCAN+rVV10 in our DFT code (PAW, 480 eV, dipole correction) relaxed up to 6 Å on each side of the interface, and the same atoms of each slab alone, for up to three pairs of endings. The values are those of the pair with the highest work of separation less the cost of its two cuts, which is the potential's less what the bare slabs gain in DFT. Band edges are those of the unstrained bulk crystals in HSE06, plus any spin–orbit shift from r²SCAN in VASP, lined up by the atoms' potentials in each slab's middle, and followed to the interface along any field there.", "check_against_measurements": {"summary": "The valence offsets were compared with published measurements on 103 pairs, whatever face was measured, and the conduction offsets on 40, many of them derived from measured gaps. They were 0.91 and 0.93 eV off (root mean square). Half of the valence offsets were within 0.38 eV, but 19 missed by over 1 eV, and the worst by 3.9 eV. Sorted afterwards, those with a face that is said to be made neutral by a partly filled plane, or with a warning of a field, did no better than predicting no change, and those with a gap of over 6 eV were about 1.2 eV off. The work and the dipole are unchecked. About a fifth of the library was added after this comparison: most of its magnets, ordered alloys and semimetals, every crystal of over 24 atoms, and those with Pr, Nd or a noble gas.", "properties": {"valence offset": {"bar": "missed, with a mean error in a change of 0.92 eV, against a bar of 0.35 and 1.76 for predicting no change", "least_change_taken_as_resolved": "0.95 eV"}, "conduction offset": {"bar": "missed, with a mean error in a change of 0.70 eV, against a bar of 0.35 and 1.42 for predicting no change", "least_change_taken_as_resolved": "0.95 eV"}}}, "warnings": ["Under this face, InGaAs₂'s ordered cell has planes with unlike shares of In and Ga, where a random alloy's are alike. So its bare levels and the values belong to this ordering and ending, and needn't be the alloy's.", "InGaAs₂ is a small ordered cell, which stands for a crystal whose mixed atoms are usually disordered. Its gap and band edges may differ from a random one's by a few tenths of an eV.", "Nothing tests how far the two crystals would react in time, or whether this interface could be grown. Other faces, endings or oxygen contents can give very different values."], "substrate": {"formula": "CaMg2Sb2", "space_group": "P-3m1", "lattice_lengths_A": [4.652, 4.652, 7.538], "face": "(0001)", "cells_in_the_ending": 1, "outer_planes_before_relaxing": "Mg, Sb at 0.9 Å, Ca at 2.8 Å", "on_the_relaxed_bare_face": "each element's outermost atom lies at a depth of 0.0 Å for Mg, 0.6 Å for Sb and 2.6 Å for Ca", "hse06_gap_eV": 1.17, "r2scan_rvv10_gap_without_spin_orbit_coupling_eV": 1.15, "spin_orbit_coupling_included": true, "bare_ionisation_energy_eV": 3.88, "bare_electron_affinity_eV": 2.71}, "film": {"formula": "InGaAs2", "space_group": "P-4m2", "lattice_lengths_A": [4.129, 4.129, 5.929], "face": "(100)", "cells_in_the_ending": 1, "outer_planes_before_relaxing": "InAs, GaAs at 2.1 Å", "on_the_relaxed_bare_face": "each element's outermost atom lies at a depth of 0.0 Å for As, 0.6 Å for In and 2.2 Å for Ga", "note": "The lattice lengths are the unstrained crystal's, and the bare levels the strained film's.", "hse06_gap_eV": 0.56, "r2scan_rvv10_gap_without_spin_orbit_coupling_eV": 0.33, "spin_orbit_coupling_included": true, "bare_ionisation_energy_eV": 4.88, "bare_electron_affinity_eV": 4.32}, "fit": "4 cells of InGaAs₂(100) on 5 of CaMg₂Sb₂(0001), with [010] along [1-100], in 93.7 Å² and 171 atoms; the film is strained by −1.9% and −2.4% in the plane and +1.6% along its normal", "values": {"valence_offset_eV": -0.14, "conduction_offset_eV": -0.76, "work_of_separation_J_per_m2": 0.78, "shortest_distance_across_A": 2.56, "interface_dipole_eV": 0.86, "alignment": "between types I and II, as the two valence edges are nearly level"}, "standard_errors": {}, "definitions": {"valence_offset_eV": "The film's valence edge less the substrate's.", "conduction_offset_eV": "The film's conduction edge less the substrate's.", "work_of_separation_J_per_m2": "The energy to part the interface into two relaxed slabs, with the film still strained.", "shortest_distance_across_A": "The shortest distance between an atom of the substrate and one of the film.", "interface_dipole_eV": "How far joining raises the film's levels against the substrate's, from where a common vacuum level puts them."}, "search": ["the learned potential PET-MAD, with D3's dispersion, relaxed 32 placings of 2 pairs of endings, and has a work of separation of 0.81 J/m² for this one", "CaMg₂Sb₂ ends, before relaxing and in one cell of its face, in Mg, Sb at 0.9 Å, Ca at 2.8 Å", "InGaAs₂ ends, before relaxing and in one cell of its face, in InAs, GaAs at 2.1 Å", "InGaAs₂'s indices are on its ordered cell's axes, and its (100) is the (110) face of its parent zincblende"], "other_endings": ["in the same DFT with InGaAs₂ ending in GaAs, InAs at 2.1 Å, which ranks 0.19 J/m² behind: valence offset −0.40 eV, conduction offset −1.01 eV, dipole +0.85 eV and work of separation 0.59 J/m², with a bare ionisation energy of 5.13 eV for InGaAs₂ and As–Mg nearest across (its joined cell's furthest atom, of Ga, moved 0.61 Å; less sure, for charge in r²SCAN's own bands)"], "bonding": "shortest distance across 2.56 Å (As–Mg, the film's atom first); contacts within 1.17 times their covalent radii and 0.7 Å of both atoms' shortest: As–Mg 4.3 per nm² at 2.56–2.85 Å, In–Sb 3.2 per nm² at 2.94–3.06 Å, In–Mg 2.1 per nm² at 3.15–3.31 Å", "structure": {"cell_A": [[0.0, 8.057, 0.0], [-11.63, -4.029, 0.0], [0.0, 0.0, 60.48]], "symbols": "Mg Sb Ca Sb Mg Mg Sb Ca Sb Mg Mg Sb Ca Sb Mg Mg Sb Ca Sb Mg Mg Sb Ca Sb Mg Mg Sb Ca Sb Mg Mg Sb Ca Sb Mg Mg Sb Ca Sb Mg Mg Sb Ca Sb Mg Mg Sb Ca Sb Mg Mg Sb Ca Sb Mg Mg Sb Ca Sb Mg Mg Sb Ca Sb Mg Mg Sb Ca Sb Mg Mg Sb Ca Sb Mg Ga As In As Ga As In As Ga As In As Ga As In As Ga As In As Ga As In As Ga As In As Ga As In As Ga As In As Ga As In As Ga As In As Ga As In As Ga As In As Ga As In As Ga As In As Ga As In As Ga As In As Ga As In As Ga As In As Ga As In As Ga As In As Ga As In As Ga As In As Ga As In As", "substrate_atoms": 75, "positions_from_the_learned_potential_A": [[-6.98, 1.35, 7.23], [-9.3, 2.69, 7.83], [-9.3, 0.0, 9.78], [-6.98, 1.34, 11.61], [-9.3, 2.69, 12.54], [-6.98, 1.34, 14.51], [-9.3, 2.69, 15.44], [-9.3, 0.0, 17.29], [-6.98, 1.34, 19.15], [-9.3, 2.69, 20.07], [-6.98, 1.34, 22.05], [-9.32, 2.7, 22.96], [-9.33, -0.01, 24.78], [-6.95, 1.31, 26.22], [-8.68, 2.7, 27.81], [-2.33, 1.35, 7.23], [-4.65, 2.69, 7.83], [-4.65, 0.0, 9.78], [-2.33, 1.34, 11.61], [-4.65, 2.69, 12.54], [-2.33, 1.34, 14.51], [-4.65, 2.69, 15.44], [-4.65, 0.0, 17.29], [-2.33, 1.34, 19.15], [-4.65, 2.69, 20.07], [-2.33, 1.34, 22.05], [-4.65, 2.7, 22.95], [-4.6, -0.02, 24.75], [-2.46, 1.33, 26.53], [-4.79, 2.63, 27.35], [-4.65, 5.38, 7.23], [-6.98, -1.34, 7.83], [-6.97, 4.03, 9.78], [-4.65, 5.37, 11.61], [-6.98, -1.34, 12.54], [-4.65, 5.37, 14.51], [-6.98, -1.34, 15.44], [-6.98, 4.03, 17.29], [-4.65, 5.37, 19.15], [-6.98, -1.34, 20.07], [-4.65, 5.37, 22.05], [-6.98, -1.36, 22.98], [-7.01, 4.04, 24.78], [-4.55, 5.41, 26.86], [-7.09, -1.18, 27.46], [-9.31, -2.68, 7.23], [-0.0, 2.69, 7.83], [-11.63, -4.03, 9.78], [-9.3, -2.69, 11.61], [0.0, 2.69, 12.54], [-9.3, -2.69, 14.51], [0.0, 2.69, 15.44], [0.0, 0.0, 17.29], [-9.3, -2.69, 19.15], [0.0, 2.69, 20.07], [-9.3, -2.69, 22.05], [-0.0, 2.68, 22.99], [-11.62, -4.0, 24.88], [-9.44, -2.73, 27.02], [-0.3, 2.81, 27.39], [-0.0, 5.38, 7.23], [-2.33, 6.72, 7.83], [-2.32, 4.03, 9.78], [-11.63, 1.34, 11.61], [-2.33, 6.71, 12.54], [-11.63, 1.34, 14.51], [-2.33, 6.71, 15.44], [-2.33, 4.03, 17.29], [-11.63, 1.34, 19.15], [-2.33, 6.71, 20.07], [-11.63, 1.34, 22.05], [-2.31, 6.7, 22.98], [-2.34, 4.02, 24.82], [-11.29, 1.45, 26.78], [-2.09, 6.82, 27.65], [-8.26, -0.88, 52.45], [-9.36, -2.89, 53.25], [-10.73, -2.9, 50.97], [-6.54, -0.88, 50.75], [-7.89, -0.89, 48.68], [-9.27, -2.9, 48.76], [-10.76, -2.89, 46.63], [-6.56, -0.88, 46.63], [-7.86, -0.9, 44.53], [-9.23, -2.92, 44.53], [-10.76, -2.89, 42.43], [-6.56, -0.88, 42.43], [-7.86, -0.9, 40.34], [-9.23, -2.92, 40.34], [-10.76, -2.89, 38.24], [-6.56, -0.88, 38.24], [-7.86, -0.9, 36.14], [-9.23, -2.92, 36.14], [-10.74, -2.93, 34.01], [-6.56, -0.91, 34.07], [-7.9, -0.9, 32.02], [-9.19, -2.95, 31.9], [-10.71, -2.9, 29.78], [-6.6, -0.95, 29.97], [-2.45, 7.18, 52.45], [-3.55, 5.16, 53.25], [-4.91, 5.16, 50.97], [-0.73, 7.18, 50.75], [-2.07, 7.17, 48.68], [-3.45, 5.16, 48.76], [-4.95, 5.16, 46.63], [-0.74, 7.18, 46.63], [-2.05, 7.16, 44.53], [-3.42, 5.14, 44.53], [-4.95, 5.16, 42.43], [-0.74, 7.18, 42.43], [-2.05, 7.16, 40.34], [-3.42, 5.14, 40.34], [-4.95, 5.16, 38.24], [-0.74, 7.18, 38.24], [-2.05, 7.16, 36.14], [-3.42, 5.14, 36.14], [-4.91, 5.15, 34.0], [-0.72, 7.15, 34.09], [-2.01, 7.16, 32.02], [-3.37, 5.13, 31.88], [-4.93, 5.15, 29.76], [-0.88, 7.28, 29.92], [-8.26, 3.15, 52.45], [-9.36, 1.13, 53.25], [-10.73, 1.13, 50.97], [-6.54, 3.15, 50.75], [-7.89, 3.14, 48.68], [-9.27, 1.13, 48.76], [-10.76, 1.13, 46.63], [-6.56, 3.15, 46.63], [-7.86, 3.13, 44.53], [-9.23, 1.11, 44.53], [-10.76, 1.13, 42.43], [-6.56, 3.15, 42.43], [-7.86, 3.13, 40.34], [-9.23, 1.11, 40.34], [-10.76, 1.13, 38.24], [-6.56, 3.15, 38.24], [-7.86, 3.13, 36.14], [-9.23, 1.11, 36.14], [-10.7, 1.13, 33.98], [-6.55, 3.15, 34.07], [-7.79, 3.12, 31.96], [-9.23, 1.15, 31.8], [-11.01, 1.17, 29.81], [-6.67, 3.16, 29.73], [-2.45, 3.15, 52.45], [-3.55, 1.13, 53.25], [-4.91, 1.13, 50.97], [-0.73, 3.15, 50.75], [-2.07, 3.14, 48.68], [-3.45, 1.13, 48.76], [-4.95, 1.13, 46.63], [-0.74, 3.15, 46.63], [-2.05, 3.13, 44.53], [-3.42, 1.11, 44.53], [-4.95, 1.13, 42.43], [-0.74, 3.15, 42.43], [-2.05, 3.13, 40.34], [-3.42, 1.11, 40.34], [-4.95, 1.13, 38.24], [-0.74, 3.15, 38.24], [-2.05, 3.13, 36.14], [-3.42, 1.11, 36.14], [-4.98, 1.12, 34.1], [-0.68, 3.14, 34.1], [-1.97, 3.14, 32.03], [-3.37, 1.14, 32.05], [-5.18, 1.13, 30.27], [-0.81, 3.09, 29.92]], "relaxed_positions_A": [[-6.98, 1.35, 7.23], [-9.3, 2.69, 7.83], [-9.3, 0.0, 9.78], [-6.98, 1.34, 11.61], [-9.3, 2.69, 12.54], [-6.98, 1.34, 14.51], [-9.3, 2.69, 15.44], [-9.3, 0.0, 17.29], [-6.98, 1.34, 19.15], [-9.3, 2.69, 20.07], [-6.98, 1.34, 22.05], [-9.32, 2.7, 22.96], [-9.32, 0.0, 24.78], [-6.94, 1.31, 26.25], [-8.71, 2.7, 27.81], [-2.33, 1.35, 7.23], [-4.65, 2.69, 7.83], [-4.65, 0.0, 9.78], [-2.33, 1.34, 11.61], [-4.65, 2.69, 12.54], [-2.33, 1.34, 14.51], [-4.65, 2.69, 15.44], [-4.65, 0.0, 17.29], [-2.33, 1.34, 19.15], [-4.65, 2.69, 20.07], [-2.33, 1.34, 22.05], [-4.65, 2.7, 22.95], [-4.61, -0.03, 24.75], [-2.45, 1.33, 26.53], [-4.77, 2.63, 27.35], [-4.65, 5.38, 7.23], [-6.98, -1.34, 7.83], [-6.97, 4.03, 9.78], [-4.65, 5.37, 11.61], [-6.98, -1.34, 12.54], [-4.65, 5.37, 14.51], [-6.98, -1.34, 15.44], [-6.98, 4.03, 17.29], [-4.65, 5.37, 19.15], [-6.98, -1.34, 20.07], [-4.65, 5.37, 22.05], [-6.98, -1.37, 22.98], [-7.0, 4.03, 24.78], [-4.53, 5.42, 26.88], [-7.08, -1.18, 27.49], [-9.31, -2.68, 7.23], [-0.0, 2.69, 7.83], [-11.63, -4.03, 9.78], [-9.3, -2.69, 11.61], [0.0, 2.69, 12.54], [-9.3, -2.69, 14.51], [0.0, 2.69, 15.44], [0.0, 0.0, 17.29], [-9.3, -2.69, 19.15], [0.0, 2.69, 20.07], [-9.3, -2.69, 22.05], [-0.0, 2.68, 23.0], [-11.61, -4.01, 24.88], [-9.44, -2.71, 27.04], [-0.3, 2.81, 27.41], [-0.0, 5.38, 7.23], [-2.33, 6.72, 7.83], [-2.32, 4.03, 9.78], [-11.63, 1.34, 11.61], [-2.33, 6.71, 12.54], [-11.63, 1.34, 14.51], [-2.33, 6.71, 15.44], [-2.33, 4.03, 17.29], [-11.63, 1.34, 19.15], [-2.33, 6.71, 20.07], [-11.63, 1.34, 22.05], [-2.3, 6.7, 22.99], [-2.35, 4.02, 24.81], [-11.29, 1.44, 26.78], [-2.08, 6.82, 27.66], [-8.27, -0.88, 52.47], [-9.37, -2.89, 53.27], [-10.73, -2.89, 50.99], [-6.55, -0.88, 50.77], [-7.89, -0.88, 48.71], [-9.27, -2.9, 48.78], [-10.77, -2.89, 46.65], [-6.56, -0.88, 46.65], [-7.87, -0.9, 44.55], [-9.24, -2.91, 44.55], [-10.77, -2.89, 42.46], [-6.56, -0.88, 42.46], [-7.87, -0.9, 40.36], [-9.24, -2.91, 40.36], [-10.77, -2.89, 38.26], [-6.56, -0.88, 38.26], [-7.87, -0.9, 36.17], [-9.24, -2.91, 36.17], [-10.74, -2.93, 34.03], [-6.57, -0.91, 34.1], [-7.91, -0.89, 32.04], [-9.2, -2.95, 31.91], [-10.71, -2.88, 29.78], [-6.62, -0.95, 30.0], [-2.45, 7.18, 52.47], [-3.55, 5.17, 53.27], [-4.92, 5.16, 50.99], [-0.73, 7.18, 50.77], [-2.07, 7.17, 48.71], [-3.46, 5.16, 48.78], [-4.95, 5.17, 46.65], [-0.75, 7.18, 46.65], [-2.05, 7.16, 44.55], [-3.42, 5.14, 44.55], [-4.95, 5.17, 42.46], [-0.75, 7.18, 42.46], [-2.05, 7.16, 40.36], [-3.42, 5.14, 40.36], [-4.95, 5.17, 38.26], [-0.75, 7.18, 38.26], [-2.05, 7.16, 36.17], [-3.42, 5.14, 36.17], [-4.91, 5.16, 34.01], [-0.73, 7.15, 34.11], [-2.02, 7.17, 32.04], [-3.37, 5.13, 31.89], [-4.96, 5.15, 29.78], [-0.87, 7.29, 29.94], [-8.27, 3.15, 52.47], [-9.37, 1.14, 53.27], [-10.73, 1.14, 50.99], [-6.55, 3.15, 50.77], [-7.89, 3.15, 48.71], [-9.27, 1.13, 48.78], [-10.77, 1.14, 46.65], [-6.56, 3.15, 46.65], [-7.87, 3.13, 44.55], [-9.24, 1.12, 44.55], [-10.77, 1.14, 42.46], [-6.56, 3.15, 42.46], [-7.87, 3.13, 40.36], [-9.24, 1.12, 40.36], [-10.77, 1.14, 38.26], [-6.56, 3.15, 38.26], [-7.87, 3.13, 36.17], [-9.24, 1.12, 36.17], [-10.71, 1.14, 34.0], [-6.55, 3.15, 34.1], [-7.78, 3.12, 31.99], [-9.24, 1.15, 31.83], [-11.02, 1.17, 29.82], [-6.7, 3.16, 29.76], [-2.45, 3.15, 52.47], [-3.55, 1.14, 53.27], [-4.92, 1.14, 50.99], [-0.73, 3.15, 50.77], [-2.07, 3.15, 48.71], [-3.46, 1.13, 48.78], [-4.95, 1.14, 46.65], [-0.75, 3.15, 46.65], [-2.05, 3.13, 44.55], [-3.42, 1.12, 44.55], [-4.95, 1.14, 42.46], [-0.75, 3.15, 42.46], [-2.05, 3.13, 40.36], [-3.42, 1.12, 40.36], [-4.95, 1.14, 38.26], [-0.75, 3.15, 38.26], [-2.05, 3.13, 36.17], [-3.42, 1.12, 36.17], [-4.98, 1.12, 34.1], [-0.69, 3.14, 34.12], [-1.97, 3.14, 32.06], [-3.38, 1.14, 32.05], [-5.2, 1.12, 30.26], [-0.83, 3.09, 29.93]], "largest_force_eV_per_A": 0.021}, "run_times": ["structure search with the learned potential PET-MAD and D3 (171 atoms): 276 s on 16 vCPUs (AMD EPYC).", "r²SCAN+rVV10 potentials and edges of a bulk crystal in our DFT code, 2 runs (4 to 5 atoms): 6 s each on 16 vCPUs (AMD EPYC, Intel Xeon).", "HSE06 band edges of a bulk crystal in our DFT code, 2 runs (4 to 5 atoms): 7 s each on 16 vCPUs (AMD EPYC).", "r²SCAN+rVV10 relaxation of a slab in our DFT code, 5 runs (75 to 171 atoms): 34 to 1,060 s each on 16 vCPUs (AMD EPYC, Intel Xeon).", "r²SCAN+rVV10 single point of a slab in our DFT code, 5 runs (75 to 171 atoms): 43 to 531 s each on 16 vCPUs (AMD EPYC, Intel Xeon)."]}